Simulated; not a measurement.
{"series": "Adsorption of compounds of Zr on fluorinated α-Al₂O₃(0001), with 15.3 bridging F per nm²", "what_changes": "the ligands", "about": "These values are gathered from the members' own records, and the series may have further members that aren't given here. A pair of members is compared in the methods that have both. The methods disagree on it if two put it in opposite orders, each by more than any stated margin, and it's otherwise too close to tell if one is within that margin. Signs are counted likewise. A percentage is null where the mean size is within the margin. Agreement between methods doesn't show that they're right.", "quantities": [{"quantity": "adsorption energy, in eV", "methods_and_checks": ["Plane-wave PAW DFT, with one adsorbate in a periodic slab's cell. A learned potential proposed the poses, r²SCAN+rVV10 relaxed the best, and the other functionals took its lowest structure, which they relaxed again on metals and left as it was elsewhere, so another form may be lower in them. Each value is for the lowest structure found in which the adsorbate stays whole, counted from the clean slab and the free adsorbate, and is negative for binding. A member that reacted in every start, or in effect in its lowest structure, is missing. Reactions weren't searched for and no barrier was calculated, so a member with no remark on a lower product may be only metastable too. Members can also differ in their cell, as each one's coverage shows, and unlike surfaces in their slab's thickness and in how fully they're ended."], "members": [{"member": "ZrCl4", "note": "0.7 per nm²; no bond to the surface; its class is unchecked against measurements", "r²SCAN+rVV10": -0.36, "rev-vdW-DF2": -0.3, "RPBE-D3": -0.39, "HSE06-D3": -0.55, "ωB97M-V": -0.39}, {"member": "Zr(NMe2)4", "note": "0.7 per nm²; no bond to the surface; its class is unchecked against measurements", "r²SCAN+rVV10": -0.59, "rev-vdW-DF2": -0.47, "RPBE-D3": -0.63, "HSE06-D3": -0.76, "ωB97M-V": -0.64}, {"member": "ZrCp(NMe2)3", "note": "0.7 per nm²; no bond to the surface; its class is unchecked against measurements", "r²SCAN+rVV10": -0.6, "rev-vdW-DF2": -0.5, "RPBE-D3": -0.64, "HSE06-D3": -0.76, "ωB97M-V": -0.68}, {"member": "Zr(NEtMe)4", "note": "0.7 per nm²; no bond to the surface; its class is unchecked against measurements. ", "r²SCAN+rVV10": -0.71, "rev-vdW-DF2": -0.61, "RPBE-D3": -0.75, "HSE06-D3": -0.9, "ωB97M-V": -0.78}], "agreement": {"margin": 0.05, "all methods": {"on_each_member's_sign": {"agree": 4, "disagree": 0}, "on_each_pair's_order": {"agree": 5, "disagree": 0, "too_close_to_tell": 1}}, "rev-vdW-DF2 against r²SCAN+rVV10": {"on_each_member's_sign": {"agree": 4, "disagree": 0}, "on_each_pair's_order": {"agree": 5, "disagree": 0, "too_close_to_tell": 1}, "mean_difference": 0.095, "mean_absolute_difference_as_percent_of_the_mean_size": 16.8, "mean_absolute_difference_in_changes_between_members_as_percent_of_their_mean_size": 17.0}, "RPBE-D3 against r²SCAN+rVV10": {"on_each_member's_sign": {"agree": 4, "disagree": 0}, "on_each_pair's_order": {"agree": 5, "disagree": 0, "too_close_to_tell": 1}, "mean_difference": -0.0375, "mean_absolute_difference_as_percent_of_the_mean_size": 6.6, "mean_absolute_difference_in_changes_between_members_as_percent_of_their_mean_size": 2.8}, "HSE06-D3 against r²SCAN+rVV10": {"on_each_member's_sign": {"agree": 4, "disagree": 0}, "on_each_pair's_order": {"agree": 5, "disagree": 0, "too_close_to_tell": 1}, "mean_difference": -0.178, "mean_absolute_difference_as_percent_of_the_mean_size": 31.4, "mean_absolute_difference_in_changes_between_members_as_percent_of_their_mean_size": 10.4}, "ωB97M-V against r²SCAN+rVV10": {"on_each_member's_sign": {"agree": 4, "disagree": 0}, "on_each_pair's_order": {"agree": 5, "disagree": 0, "too_close_to_tell": 1}, "mean_difference": -0.0575, "mean_absolute_difference_as_percent_of_the_mean_size": 10.2, "mean_absolute_difference_in_changes_between_members_as_percent_of_their_mean_size": 16.0}}}]}